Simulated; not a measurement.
{"material": "R-3m CuInO₂(01-12) on F-43m GaSb(110)", "family": "junctions of semiconductors and insulators", "design": {"substrate": "GaSb", "film": "CuInO2", "fit": 1}, "method": "One abrupt interface between two stoichiometric slabs in vacuum, at 0 K, with the film strained to the substrate. Indices are on the axes of each space group's standard setting. Each crystal was relaxed beforehand in r²SCAN+rVV10 in VASP. The learned potential PET-MAD ranked its faces and endings, and with D3 chose the arrangement, and but for magnetic metals and some other magnets set the film's thinning and inner displacements and each slab's far face, which DFT holds as they are. r²SCAN+rVV10 in our DFT code (PAW, 480 eV, dipole correction) relaxed up to 6 Å on each side of the interface, and the same atoms of each slab alone, for up to three pairs of endings. The values are those of the pair with the highest work of separation less the cost of its two cuts, which is the potential's less what the bare slabs gain in DFT. Band edges are those of the unstrained bulk crystals in HSE06, plus any spin–orbit shift from r²SCAN in VASP, lined up by the atoms' potentials in each slab's middle, and followed to the interface along any field there.", "check_against_measurements": {"summary": "The valence offsets were compared with published measurements on 103 pairs, whatever face was measured, and the conduction offsets on 40, many of them derived from measured gaps. They were 0.91 and 0.93 eV off (root mean square). Half of the valence offsets were within 0.38 eV, but 19 missed by over 1 eV, and the worst by 3.9 eV. Sorted afterwards, those with a face that is said to be made neutral by a partly filled plane, or with a warning of a field, did no better than predicting no change, and those with a gap of over 6 eV were about 1.2 eV off. The work and the dipole are unchecked. About a fifth of the library was added after this comparison: most of its magnets, ordered alloys and semimetals, every crystal of over 24 atoms, and those with Pr, Nd or a noble gas.", "properties": {"valence offset": {"bar": "missed, with a mean error in a change of 0.92 eV, against a bar of 0.35 and 1.76 for predicting no change", "least_change_taken_as_resolved": "0.95 eV"}, "conduction offset": {"bar": "missed, with a mean error in a change of 0.70 eV, against a bar of 0.35 and 1.42 for predicting no change", "least_change_taken_as_resolved": "0.95 eV"}}}, "known_limit": "Our DFT code often warns that a k-mesh, which is shifted off Γ, lacks the crystal's symmetry. For 107 bulk crystals with that warning, the HSE06 gaps were within 0.1 eV of VASP's. Its effect on the slabs is untested.", "warnings": ["Nothing tests how far the two crystals would react in time, or whether this interface could be grown. Other faces, endings or oxygen contents can give very different values."], "substrate": {"formula": "GaSb", "space_group": "F-43m", "lattice_lengths_A": [6.11, 6.11, 6.11], "face": "(110)", "cells_in_the_ending": 1, "outer_planes_before_relaxing": "GaSb, GaSb at 2.2 Å", "on_the_relaxed_bare_face": "each element's outermost atom lies at a depth of 0.0 Å for Sb and 0.8 Å for Ga", "hse06_gap_eV": 0.61, "r2scan_rvv10_gap_without_spin_orbit_coupling_eV": 0.49, "spin_orbit_coupling_included": true, "bare_ionisation_energy_eV": 4.57, "bare_electron_affinity_eV": 3.95}, "film": {"formula": "CuInO2", "space_group": "R-3m", "lattice_lengths_A": [3.299, 3.299, 17.358], "face": "(01-12)", "cells_in_the_ending": 1, "outer_planes_before_relaxing": "O, CuIn at 0.6 Å, O at 1.1 Å, O at 2.7 Å", "on_the_relaxed_bare_face": "each element's outermost atom lies at a depth of 0.0 Å for O, 0.6 Å for Cu and 0.6 Å for In", "note": "The lattice lengths are the unstrained crystal's, and the bare levels the strained film's.", "hse06_gap_eV": 1.69, "r2scan_rvv10_gap_without_spin_orbit_coupling_eV": 0.66, "spin_orbit_coupling_included": true, "bare_ionisation_energy_eV": 5.71, "bare_electron_affinity_eV": 4.02}, "fit": "4 cells of CuInO₂(01-12) on 3 of GaSb(110), with [01-1-1] along [001], in 79.2 Å² and 210 atoms; the film is strained by +0.3% and −1.8% in the plane and +0.7% along its normal", "values": {"valence_offset_eV": -1.49, "conduction_offset_eV": -0.42, "work_of_separation_J_per_m2": 1.05, "shortest_distance_across_A": 1.97, "interface_dipole_eV": -0.35, "alignment": "staggered (type II), with the lower conduction edge in CuInO₂ and the higher valence edge in GaSb"}, "standard_errors": {}, "definitions": {"valence_offset_eV": "The film's valence edge less the substrate's.", "conduction_offset_eV": "The film's conduction edge less the substrate's.", "work_of_separation_J_per_m2": "The energy to part the interface into two relaxed slabs, with the film still strained.", "shortest_distance_across_A": "The shortest distance between an atom of the substrate and one of the film.", "interface_dipole_eV": "How far joining raises the film's levels against the substrate's, from where a common vacuum level puts them."}, "search": ["the learned potential PET-MAD, with D3's dispersion, relaxed 32 placings, and has a work of separation of 0.95 J/m² for this one", "GaSb ends, before relaxing and in one cell of its face, in GaSb, GaSb at 2.2 Å", "CuInO₂ ends, before relaxing and in one cell of its face, in O, CuIn at 0.6 Å, O at 1.1 Å, O at 2.7 Å"], "other_endings": [], "bonding": "shortest distance across 1.97 Å (O–Ga, the film's atom first); contacts within 1.17 times their covalent radii and 0.7 Å of both atoms' shortest: O–Ga 3.8 per nm² at 1.97–2.05 Å, Cu–Ga 1.3 per nm² at 2.70 Å, Cu–Sb 2.5 per nm² at 2.85–3.14 Å, In–Sb 3.8 per nm² at 2.92–3.08 Å", "structure": {"cell_A": [[0.0, 6.11, 0.0], [-12.961, 0.0, 0.0], [0.0, 0.0, 60.48]], "symbols": "Ga Sb Ga Sb Ga Sb Ga Sb Ga Sb Ga Sb Ga Sb Ga Sb Ga Sb Ga Sb Ga Sb Ga Sb Ga Sb Ga Sb Ga Sb Ga Sb Ga Sb Ga Sb Ga Sb Ga Sb Ga Sb Ga Sb Ga Sb Ga Sb Ga Sb Ga Sb Ga Sb Ga Sb Ga Sb Ga Sb Ga Sb Ga Sb Ga Sb O Cu In O O Cu In O O Cu In O O Cu In O O Cu In O O Cu In O O Cu In O O Cu In O O Cu In O O Cu In O O Cu In O O Cu In O O Cu In O O Cu In O O Cu In O O Cu In O O Cu In O O Cu In O O Cu In O O Cu In O O Cu In O O Cu In O O Cu In O O Cu In O O Cu In O O Cu In O O Cu In O O Cu In O O Cu In O O Cu In O O Cu In O O Cu In O O Cu In O O Cu In O O Cu In O O Cu In O", "substrate_atoms": 66, "positions_from_the_learned_potential_A": [[-4.33, 0.46, 7.76], [-6.49, 1.74, 6.98], [-6.48, 3.03, 9.32], [-4.32, 4.57, 9.45], [-8.64, 0.01, 11.59], [-6.48, 1.55, 11.56], [-6.48, 3.05, 13.74], [-8.64, 4.58, 13.74], [-8.64, 0.0, 15.9], [-6.48, 1.53, 15.9], [-6.48, 3.05, 18.06], [-8.64, 4.58, 18.06], [-8.64, 0.0, 20.22], [-6.48, 1.53, 20.22], [-6.48, 3.05, 22.38], [-8.64, 4.58, 22.38], [-8.68, 6.1, 24.56], [-6.51, 1.49, 24.48], [-6.5, 3.03, 26.6], [-8.65, 4.53, 26.69], [-8.55, 6.05, 28.85], [-6.49, 1.63, 28.8], [-0.01, 0.46, 7.76], [-2.17, 1.74, 6.98], [-2.16, 3.03, 9.32], [-12.96, 4.57, 9.45], [-4.32, 0.01, 11.59], [-2.16, 1.55, 11.56], [-2.16, 3.05, 13.74], [-4.32, 4.58, 13.74], [-4.32, 0.0, 15.9], [-2.16, 1.53, 15.9], [-2.16, 3.05, 18.06], [-4.32, 4.58, 18.06], [-4.32, 0.0, 20.22], [-2.16, 1.53, 20.22], [-2.16, 3.05, 22.38], [-4.32, 4.58, 22.38], [-4.32, 0.02, 24.52], [-2.15, 1.51, 24.51], [-2.19, 3.07, 26.63], [-4.36, 4.57, 26.65], [-4.43, 6.1, 28.79], [-2.37, 1.67, 28.82], [-8.65, 0.46, 7.76], [-10.81, 1.74, 6.98], [-10.8, 3.03, 9.32], [-8.64, 4.57, 9.45], [-12.96, 0.01, 11.59], [-10.8, 1.55, 11.56], [-10.8, 3.05, 13.74], [0.0, 4.58, 13.74], [0.0, 0.0, 15.9], [-10.8, 1.53, 15.9], [-10.8, 3.05, 18.06], [0.0, 4.58, 18.06], [0.0, 0.0, 20.22], [-10.8, 1.53, 20.22], [-10.8, 3.05, 22.38], [0.0, 4.58, 22.38], [-12.96, 6.06, 24.6], [-10.83, 1.53, 24.54], [-10.81, 2.99, 26.76], [-0.01, 4.58, 26.82], [-0.23, 0.05, 29.02], [-10.72, 1.51, 28.93], [-4.67, 1.39, 53.5], [-4.67, 5.77, 52.89], [-3.05, 2.53, 52.88], [-4.67, 3.98, 52.45], [-3.05, 2.34, 50.73], [-3.05, 0.61, 50.16], [-4.67, 3.68, 50.25], [-3.05, 4.97, 49.65], [-4.67, 3.22, 48.1], [-4.67, 1.48, 47.52], [-3.05, 4.54, 47.52], [-4.67, 5.85, 46.94], [-3.05, 4.11, 45.37], [-3.05, 2.38, 44.79], [-4.67, 5.43, 44.79], [-3.05, 0.64, 44.2], [-4.67, 5.01, 42.64], [-4.67, 3.27, 42.05], [-3.05, 0.22, 42.05], [-4.67, 1.54, 41.47], [-3.05, 5.91, 39.9], [-3.05, 4.17, 39.32], [-4.67, 1.12, 39.32], [-3.05, 2.43, 38.74], [-4.67, 0.69, 37.17], [-4.67, 5.07, 36.59], [-3.05, 2.01, 36.59], [-1.43, 3.33, 36.0], [-3.07, 1.58, 34.43], [-3.04, 6.0, 33.69], [-4.67, 2.97, 33.82], [-3.02, 4.24, 33.12], [-4.63, 2.38, 31.76], [-1.27, 0.51, 31.49], [-2.97, 3.59, 30.94], [-1.16, 5.01, 30.47], [-7.91, 1.39, 53.5], [-7.91, 5.77, 52.89], [-6.29, 2.53, 52.88], [-7.91, 3.98, 52.45], [-6.29, 2.34, 50.73], [-6.29, 0.61, 50.16], [-7.91, 3.68, 50.25], [-6.29, 4.97, 49.65], [-7.91, 3.22, 48.1], [-7.91, 1.48, 47.52], [-6.29, 4.54, 47.52], [-7.91, 5.85, 46.94], [-6.29, 4.11, 45.37], [-6.29, 2.38, 44.79], [-7.91, 5.43, 44.79], [-6.29, 0.64, 44.2], [-7.91, 5.01, 42.64], [-7.91, 3.27, 42.05], [-6.29, 0.22, 42.05], [-7.91, 1.54, 41.47], [-6.29, 5.91, 39.9], [-6.29, 4.17, 39.32], [-7.91, 1.12, 39.32], [-6.29, 2.43, 38.74], [-7.91, 0.69, 37.17], [-7.91, 5.07, 36.59], [-6.29, 2.01, 36.59], [-4.67, 3.33, 36.0], [-6.27, 1.59, 34.41], [-6.29, 6.0, 33.67], [-7.9, 2.93, 33.85], [-6.29, 4.24, 33.1], [-7.94, 2.31, 31.79], [-4.64, 0.53, 31.46], [-6.31, 3.6, 30.94], [-4.58, 5.01, 30.44], [-11.15, 1.39, 53.5], [-11.15, 5.77, 52.89], [-9.53, 2.53, 52.88], [-11.15, 3.98, 52.45], [-9.53, 2.34, 50.73], [-9.53, 0.61, 50.16], [-11.15, 3.68, 50.25], [-9.53, 4.97, 49.65], [-11.15, 3.22, 48.1], [-11.15, 1.48, 47.52], [-9.53, 4.54, 47.52], [-11.15, 5.85, 46.94], [-9.53, 4.11, 45.37], [-9.53, 2.38, 44.79], [-11.15, 5.43, 44.79], [-9.53, 0.64, 44.2], [-11.15, 5.01, 42.64], [-11.15, 3.27, 42.05], [-9.53, 0.22, 42.05], [-11.15, 1.54, 41.47], [-9.53, 5.91, 39.9], [-9.53, 4.17, 39.32], [-11.15, 1.12, 39.32], [-9.53, 2.43, 38.74], [-11.15, 0.69, 37.17], [-11.15, 5.07, 36.59], [-9.53, 2.01, 36.59], [-7.91, 3.33, 36.0], [-9.49, 1.54, 34.47], [-9.5, 5.94, 33.76], [-11.12, 2.9, 33.93], [-9.52, 4.18, 33.21], [-11.22, 2.21, 31.95], [-7.97, 0.46, 31.48], [-9.6, 3.45, 31.0], [-8.06, 4.95, 30.45], [-1.43, 1.39, 53.5], [-1.43, 5.77, 52.89], [-12.77, 2.53, 52.88], [-1.43, 3.98, 52.45], [-12.77, 2.34, 50.73], [-12.77, 0.61, 50.16], [-1.43, 3.68, 50.25], [-12.77, 4.97, 49.65], [-1.43, 3.22, 48.1], [-1.43, 1.48, 47.52], [-12.77, 4.54, 47.52], [-1.43, 5.85, 46.94], [-12.77, 4.11, 45.37], [-12.77, 2.38, 44.79], [-1.43, 5.43, 44.79], [-12.77, 0.64, 44.2], [-1.43, 5.01, 42.64], [-1.43, 3.27, 42.05], [-12.77, 0.22, 42.05], [-1.43, 1.54, 41.47], [-12.77, 5.91, 39.9], [-12.77, 4.17, 39.32], [-1.43, 1.12, 39.32], [-12.77, 2.43, 38.74], [-1.43, 0.69, 37.17], [-1.43, 5.07, 36.59], [-12.77, 2.01, 36.59], [-11.15, 3.33, 36.0], [-12.79, 1.57, 34.49], [-12.78, 5.97, 33.85], [-1.45, 2.93, 33.9], [-12.76, 4.21, 33.37], [-1.35, 2.35, 31.86], [-11.21, 0.4, 31.52], [-12.71, 3.63, 31.28], [-11.15, 4.85, 30.7]], "relaxed_positions_A": [[-4.33, 0.46, 7.76], [-6.49, 1.74, 6.98], [-6.48, 3.03, 9.32], [-4.32, 4.57, 9.45], [-8.64, 0.01, 11.59], [-6.48, 1.55, 11.56], [-6.48, 3.05, 13.74], [-8.64, 4.58, 13.74], [-8.64, 0.0, 15.9], [-6.48, 1.53, 15.9], [-6.48, 3.05, 18.06], [-8.64, 4.58, 18.06], [-8.64, 0.0, 20.22], [-6.48, 1.53, 20.22], [-6.48, 3.05, 22.38], [-8.64, 4.58, 22.38], [-8.69, 6.1, 24.55], [-6.51, 1.49, 24.48], [-6.5, 3.03, 26.57], [-8.66, 4.53, 26.7], [-8.54, 6.04, 28.88], [-6.5, 1.64, 28.79], [-0.01, 0.46, 7.76], [-2.17, 1.74, 6.98], [-2.16, 3.03, 9.32], [-12.96, 4.57, 9.45], [-4.32, 0.01, 11.59], [-2.16, 1.55, 11.56], [-2.16, 3.05, 13.74], [-4.32, 4.58, 13.74], [-4.32, 0.0, 15.9], [-2.16, 1.53, 15.9], [-2.16, 3.05, 18.06], [-4.32, 4.58, 18.06], [-4.32, 0.0, 20.22], [-2.16, 1.53, 20.22], [-2.16, 3.05, 22.38], [-4.32, 4.58, 22.38], [-4.33, 0.02, 24.52], [-2.15, 1.51, 24.51], [-2.19, 3.08, 26.62], [-4.36, 4.58, 26.65], [-4.44, 6.09, 28.82], [-2.38, 1.66, 28.81], [-8.65, 0.46, 7.76], [-10.81, 1.74, 6.98], [-10.8, 3.03, 9.32], [-8.64, 4.57, 9.45], [-12.96, 0.01, 11.59], [-10.8, 1.55, 11.56], [-10.8, 3.05, 13.74], [0.0, 4.58, 13.74], [0.0, 0.0, 15.9], [-10.8, 1.53, 15.9], [-10.8, 3.05, 18.06], [0.0, 4.58, 18.06], [0.0, 0.0, 20.22], [-10.8, 1.53, 20.22], [-10.8, 3.05, 22.38], [0.0, 4.58, 22.38], [-12.96, 6.07, 24.59], [-10.83, 1.54, 24.54], [-10.82, 2.98, 26.76], [-0.02, 4.58, 26.82], [-0.23, 0.05, 29.04], [-10.74, 1.49, 28.95], [-4.66, 1.37, 53.5], [-4.66, 5.75, 52.89], [-3.04, 2.51, 52.89], [-4.66, 3.96, 52.46], [-3.04, 2.33, 50.73], [-3.03, 0.59, 50.16], [-4.66, 3.67, 50.26], [-3.04, 4.96, 49.66], [-4.66, 3.2, 48.11], [-4.66, 1.46, 47.52], [-3.04, 4.52, 47.52], [-4.66, 5.84, 46.94], [-3.04, 4.1, 45.37], [-3.04, 2.36, 44.79], [-4.66, 5.42, 44.79], [-3.04, 0.62, 44.21], [-4.66, 4.99, 42.64], [-4.66, 3.26, 42.06], [-3.04, 0.2, 42.06], [-4.66, 1.52, 41.48], [-3.04, 5.89, 39.91], [-3.04, 4.15, 39.33], [-4.66, 1.1, 39.33], [-3.04, 2.42, 38.74], [-4.66, 0.68, 37.18], [-4.66, 5.05, 36.59], [-3.04, 1.99, 36.59], [-1.42, 3.31, 36.01], [-3.06, 1.58, 34.43], [-3.03, 5.99, 33.69], [-4.66, 2.96, 33.83], [-3.01, 4.24, 33.12], [-4.62, 2.36, 31.76], [-1.24, 0.51, 31.5], [-2.96, 3.58, 30.95], [-1.15, 5.02, 30.47], [-7.9, 1.37, 53.5], [-7.9, 5.75, 52.89], [-6.28, 2.51, 52.89], [-7.9, 3.96, 52.46], [-6.28, 2.33, 50.73], [-6.27, 0.59, 50.16], [-7.9, 3.67, 50.26], [-6.28, 4.96, 49.66], [-7.9, 3.2, 48.11], [-7.9, 1.46, 47.52], [-6.28, 4.52, 47.52], [-7.9, 5.84, 46.94], [-6.28, 4.1, 45.37], [-6.28, 2.36, 44.79], [-7.9, 5.42, 44.79], [-6.28, 0.62, 44.21], [-7.9, 4.99, 42.64], [-7.9, 3.26, 42.06], [-6.28, 0.2, 42.06], [-7.9, 1.52, 41.48], [-6.28, 5.89, 39.91], [-6.28, 4.15, 39.33], [-7.9, 1.1, 39.33], [-6.28, 2.42, 38.74], [-7.9, 0.68, 37.18], [-7.9, 5.05, 36.59], [-6.28, 1.99, 36.59], [-4.66, 3.31, 36.01], [-6.26, 1.59, 34.42], [-6.28, 6.0, 33.68], [-7.89, 2.92, 33.85], [-6.29, 4.24, 33.1], [-7.94, 2.3, 31.8], [-4.61, 0.52, 31.47], [-6.3, 3.58, 30.96], [-4.58, 5.01, 30.45], [-11.14, 1.37, 53.5], [-11.14, 5.75, 52.89], [-9.52, 2.51, 52.89], [-11.14, 3.96, 52.46], [-9.52, 2.33, 50.73], [-9.51, 0.59, 50.16], [-11.14, 3.67, 50.26], [-9.52, 4.96, 49.66], [-11.14, 3.2, 48.11], [-11.14, 1.46, 47.52], [-9.52, 4.52, 47.52], [-11.14, 5.84, 46.94], [-9.52, 4.1, 45.37], [-9.52, 2.36, 44.79], [-11.14, 5.42, 44.79], [-9.52, 0.62, 44.21], [-11.14, 4.99, 42.64], [-11.14, 3.26, 42.06], [-9.52, 0.2, 42.06], [-11.14, 1.52, 41.48], [-9.52, 5.89, 39.91], [-9.52, 4.15, 39.33], [-11.14, 1.1, 39.33], [-9.52, 2.42, 38.74], [-11.14, 0.68, 37.18], [-11.14, 5.05, 36.59], [-9.52, 1.99, 36.59], [-7.9, 3.31, 36.01], [-9.49, 1.54, 34.47], [-9.5, 5.94, 33.77], [-11.11, 2.89, 33.93], [-9.52, 4.18, 33.21], [-11.21, 2.22, 31.95], [-7.99, 0.46, 31.49], [-9.6, 3.46, 31.03], [-8.05, 4.95, 30.45], [-1.42, 1.37, 53.5], [-1.42, 5.75, 52.89], [-12.76, 2.51, 52.89], [-1.42, 3.96, 52.46], [-12.76, 2.33, 50.73], [-12.76, 0.59, 50.16], [-1.42, 3.67, 50.26], [-12.76, 4.96, 49.66], [-1.42, 3.2, 48.11], [-1.42, 1.46, 47.52], [-12.76, 4.52, 47.52], [-1.42, 5.84, 46.94], [-12.76, 4.1, 45.37], [-12.76, 2.36, 44.79], [-1.42, 5.42, 44.79], [-12.76, 0.62, 44.21], [-1.42, 4.99, 42.64], [-1.42, 3.26, 42.06], [-12.76, 0.2, 42.06], [-1.42, 1.52, 41.48], [-12.76, 5.89, 39.91], [-12.76, 4.15, 39.33], [-1.42, 1.1, 39.33], [-12.76, 2.42, 38.74], [-1.42, 0.68, 37.18], [-1.42, 5.05, 36.59], [-12.76, 1.99, 36.59], [-11.14, 3.31, 36.01], [-12.78, 1.57, 34.49], [-12.77, 5.97, 33.85], [-1.44, 2.92, 33.9], [-12.76, 4.22, 33.37], [-1.34, 2.34, 31.85], [-11.2, 0.4, 31.54], [-12.7, 3.64, 31.28], [-11.15, 4.86, 30.69]], "largest_force_eV_per_A": 0.033}, "run_times": ["structure search with the learned potential PET-MAD and D3 (210 atoms): 430 s on 16 vCPUs (AMD EPYC).", "r²SCAN+rVV10 potentials and edges of a bulk crystal in our DFT code, 2 runs (2 to 4 atoms): 4 to 5 s each on 16 vCPUs (AMD EPYC).", "HSE06 band edges of a bulk crystal in our DFT code, 2 runs (2 to 4 atoms): 8 to 9 s each on 16 vCPUs (AMD EPYC).", "r²SCAN+rVV10 relaxation of a slab in our DFT code, 3 runs (66 to 210 atoms): 73 to 1,146 s each on 16 vCPUs (Intel Xeon).", "r²SCAN+rVV10 single point of a slab in our DFT code, 3 runs (66 to 210 atoms): 89 to 724 s each on 16 vCPUs (Intel Xeon)."]}